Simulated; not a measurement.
{"formula": "Gd3IO8", "space_group": "Cmcm", "property": "Bader charges", "method": {"name": "r²SCAN, with Bader's analysis of the density", "program": "our DFT code", "known_error": "In our tests on over 100 crystals, our DFT code's and VASP's mean charges of an element differed by 0.01 e in the median, and by about 0.3 e at most, in perchlorates, where our DFT code's match a calculation with all the electrons."}, "notes": ["Sites are numbered by element in the order of the structure's list, and are given only where an element's atoms differ by 0.05 e or more.", "A Bader charge is not an oxidation state: in a salt it's usually smaller, and in an alloy it also counts how the atoms share the space.", "Our own script averages the atoms' charges, and gives any maximum of the density on a bond between two like atoms of a non-metal or metalloid to those atoms.", "The values leave out spin–orbit coupling.", "The remaining notes are on the crystal's structure and ground state.", "The gap in r²SCAN is typically 20 to 30% too narrow, by our tests.", "r²SCAN can choose the wrong magnetic order, or give one to a crystal that really has none."], "caution": "The crystal's structure or ground state is in some doubt; see the notes after the results.", "values": {"mean_charges_e": {"Gd": 2.21, "I": 3.68, "O": -1.29}, "charges_of_unlike_sites_e": {"O1": -1.25, "O2": -1.27, "O3": -1.36, "O4": -1.26, "O5": -1.27}, "mean_basin_volumes_Å3": {"Gd": 14.4, "I": 8.2, "O": 12.8}}, "structure": {"cell": {"a": 8.324, "b": 12.043, "c": 6.146}, "sites": [["Gd", "4c", 0, 0.1014, 0.25], ["Gd", "8g", 0.2208, 0.3917, 0.25], ["I", "4c", 0, 0.6829, 0.25], ["O", "4c", 0, 0.5291, 0.25], ["O", "4c", 0, 0.8391, 0.25], ["O", "8e", 0.1629, 0, 0], ["O", "8f", 0, 0.3103, 0.0536], ["O", "8g", 0.2268, 0.694, 0.25]], "relaxed_in": "r²SCAN", "starting_structure": "a guess, made by putting other elements into another crystal's structure, and relaxing or resizing it with learned potentials"}, "ground_state": {"method": "r²SCAN", "program": "our DFT code", "energy_above_hull_meV_per_atom": 0, "magnetic_order": "antiferromagnetic", "kind_of_order_is_decided_in_this_method": false}, "notes_on_the_results": {"notes": ["The remaining notes are on the crystal's structure and ground state.", "The magnetic order is undecided, since the lowest states are too close to rank with confidence.", "The gap depends on the order: in r²SCAN and on the same k-points, another state, with a net moment of 7.0 μB per formula unit, has a gap that is 0.08 eV narrower."]}, "run_times": {"this_property": ["Our DFT code, r²SCAN single point with Bader charges (24 atoms, 120 k-points, spin-polarised): 5.6 min on 16 vCPUs (Intel Xeon)."]}}